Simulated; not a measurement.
{"material": "Fm-3m CsH(111) on P2/c MgWO₄(010)", "family": "junctions of semiconductors and insulators", "design": {"substrate": "MgWO4", "film": "CsH", "fit": 1}, "method": "One abrupt interface between two stoichiometric slabs in vacuum, at 0 K, with the film strained to the substrate. Indices are on the axes of each space group's standard setting. Each crystal was relaxed beforehand in r²SCAN+rVV10 in VASP. The learned potential PET-MAD ranked its faces and endings, and with D3 chose the arrangement, and but for magnetic metals and some other magnets set the film's thinning and inner displacements and each slab's far face, which DFT holds as they are. r²SCAN+rVV10 in our DFT code (PAW, 480 eV, dipole correction) relaxed up to 6 Å on each side of the interface, and the same atoms of each slab alone, for up to three pairs of endings. The values are those of the pair with the highest work of separation less the cost of its two cuts, which is the potential's less what the bare slabs gain in DFT. Band edges are those of the unstrained bulk crystals in HSE06, plus any spin–orbit shift from r²SCAN in VASP, lined up by the atoms' potentials in each slab's middle, and followed to the interface along any field there.", "check_against_measurements": {"summary": "The valence offsets were compared with published measurements on 103 pairs, whatever face was measured, and the conduction offsets on 40, many of them derived from measured gaps. They were 0.91 and 0.93 eV off (root mean square). Half of the valence offsets were within 0.38 eV, but 19 missed by over 1 eV, and the worst by 3.9 eV. Sorted afterwards, those with a face that is said to be made neutral by a partly filled plane, or with a warning of a field, did no better than predicting no change, and those with a gap of over 6 eV were about 1.2 eV off. The work and the dipole are unchecked. About a fifth of the library was added after this comparison: most of its magnets, ordered alloys and semimetals, every crystal of over 24 atoms, and those with Pr, Nd or a noble gas.", "properties": {"valence offset": {"bar": "missed, with a mean error in a change of 0.92 eV, against a bar of 0.35 and 1.76 for predicting no change", "least_change_taken_as_resolved": "0.95 eV"}, "conduction offset": {"bar": "missed, with a mean error in a change of 0.70 eV, against a bar of 0.35 and 1.42 for predicting no change", "least_change_taken_as_resolved": "0.95 eV"}}}, "known_limit": "Our DFT code often warns that a k-mesh, which is shifted off Γ, lacks the crystal's symmetry. For 107 bulk crystals with that warning, the HSE06 gaps were within 0.1 eV of VASP's. Its effect on the slabs is untested.", "warnings": ["Nothing tests how far the two crystals would react in time, or whether this interface could be grown. Other faces, endings or oxygen contents can give very different values."], "caution": "Some of these results are doubtful; see the notes after them.", "substrate": {"formula": "MgWO4", "space_group": "P2/c", "lattice_lengths_A": [4.658, 5.651, 4.908], "face": "(010)", "cells_in_the_ending": 1, "outer_planes_before_relaxing": "MgO₂, W at 1.1 Å, O₂ at 1.5 Å, O₂ at 2.7 Å", "on_the_relaxed_bare_face": "each element's outermost atom lies at a depth of 0.0 Å for O, 0.5 Å for Mg and 1.1 Å for W", "hse06_gap_eV": 4.81, "r2scan_rvv10_gap_without_spin_orbit_coupling_eV": 3.78, "spin_orbit_coupling_included": true, "bare_ionisation_energy_eV": 7.97, "bare_electron_affinity_eV": 3.15}, "film": {"formula": "CsH", "space_group": "Fm-3m", "lattice_lengths_A": [6.315, 6.315, 6.315], "face": "(111)", "cells_in_the_ending": 2, "outer_planes_before_relaxing": "Cs, H₂ at 1.8 Å", "on_the_relaxed_bare_face": "each element's outermost atom lies at a depth of 0.0 Å for Cs and 1.3 Å for H", "note": "The lattice lengths are the unstrained crystal's, and the bare levels the strained film's.", "hse06_gap_eV": 3.22, "r2scan_rvv10_gap_without_spin_orbit_coupling_eV": 2.56, "spin_orbit_coupling_included": true, "bare_ionisation_energy_eV": 2.31, "bare_electron_affinity_eV": -0.91}, "fit": "4 cells of CsH(111) on 3 of MgWO₄(010), with [1-10] along [100], in 68.6 Å² and 184 atoms; the film is strained by +4.3% and −4.8% in the plane and +0.8% along its normal", "values": {"valence_offset_eV": 4.26, "conduction_offset_eV": 2.67, "work_of_separation_J_per_m2": 0.17, "shortest_distance_across_A": 3.24, "interface_dipole_eV": -1.4, "alignment": "staggered (type II), with the lower conduction edge in MgWO₄ and the higher valence edge in CsH"}, "standard_errors": {"valence_offset_eV": 0.2, "conduction_offset_eV": 0.2, "interface_dipole_eV": 0.2}, "definitions": {"valence_offset_eV": "The film's valence edge less the substrate's.", "conduction_offset_eV": "The film's conduction edge less the substrate's.", "work_of_separation_J_per_m2": "The energy to part the interface into two relaxed slabs, with the film still strained.", "shortest_distance_across_A": "The shortest distance between an atom of the substrate and one of the film.", "interface_dipole_eV": "How far joining raises the film's levels against the substrate's, from where a common vacuum level puts them.", "standard_errors": "Rough allowances for tied endings, a field in a slab, charge in r²SCAN's bands or a semimetal's gap on the k-mesh. They aren't statistical, and leave out the method's own error."}, "search": ["the learned potential PET-MAD, with D3's dispersion, relaxed 32 placings, and has a work of separation of 0.39 J/m² for this one", "MgWO₄ ends, before relaxing and in one cell of its face, in MgO₂, W at 1.1 Å, O₂ at 1.5 Å, O₂ at 2.7 Å", "CsH(111) is made neutral by a partly filled outer plane, and ends, before relaxing and in 2 cells of its face, in Cs, H₂ at 1.8 Å"], "other_endings": [], "bonding": "shortest distance across 3.24 Å (Cs–O, the film's atom first); contacts within 1.17 times their covalent radii and 0.7 Å of both atoms' shortest: Cs–O 5.8 per nm² at 3.24–3.51 Å", "structure": {"cell_A": [[4.658, 0.0, 0.0], [0.113, 14.723, 0.0], [0.0, 0.0, 56.0]], "symbols": "O O Mg W O O O O W Mg O O O O Mg W O O O O W Mg O O O O Mg W O O O O W Mg O O O O Mg W O O O O W Mg O O O O Mg W O O O O W Mg O O O O Mg W O O O O W Mg O O O O Mg W O O O O W Mg O O O O Mg W O O O O W Mg O O O O Mg W O O O O W Mg O O O O Mg W O O O O W Mg O O O O Mg W O O O O W Mg O O O O Mg W O O O O W Mg O O Cs H H Cs Cs H H Cs Cs H H Cs Cs H H Cs Cs H H Cs Cs H H Cs Cs H H Cs Cs H H Cs Cs H H Cs Cs H H Cs", "substrate_atoms": 144, "positions_from_the_learned_potential_A": [[1.24, 4.58, 6.96], [3.47, 2.8, 6.97], [4.66, 1.23, 7.51], [2.35, 3.69, 8.03], [1.31, 2.19, 8.55], [3.35, 0.27, 8.55], [3.37, 2.74, 9.73], [1.34, 4.63, 9.73], [2.34, 1.23, 10.2], [4.69, 3.68, 10.99], [3.53, 0.48, 11.3], [1.15, 1.98, 11.3], [1.16, 4.43, 12.66], [3.55, 2.94, 12.66], [0.01, 1.23, 12.94], [2.36, 3.68, 13.77], [1.33, 2.14, 14.19], [3.35, 0.32, 14.19], [3.36, 2.77, 15.41], [1.35, 4.59, 15.41], [2.34, 1.23, 15.83], [4.69, 3.68, 16.66], [3.53, 0.48, 16.94], [1.14, 1.97, 16.94], [1.16, 4.43, 18.31], [3.55, 2.94, 18.31], [0.01, 1.23, 18.59], [2.36, 3.68, 19.42], [1.33, 2.14, 19.85], [3.35, 0.32, 19.85], [3.36, 2.77, 21.06], [1.35, 4.59, 21.06], [2.34, 1.23, 21.48], [4.69, 3.68, 22.32], [3.53, 0.48, 22.59], [1.14, 1.97, 22.59], [1.17, 4.44, 23.96], [3.54, 2.92, 23.96], [4.66, 1.23, 24.22], [2.36, 3.68, 25.04], [1.3, 2.19, 25.54], [3.35, 0.28, 25.54], [3.36, 2.7, 26.69], [1.36, 4.67, 26.69], [2.32, 1.23, 27.23], [0.03, 3.68, 27.59], [3.44, 0.35, 28.3], [1.22, 2.16, 28.3], [1.27, 9.49, 6.96], [3.5, 7.7, 6.97], [4.7, 6.14, 7.51], [2.39, 8.59, 8.03], [1.35, 7.1, 8.55], [3.39, 5.18, 8.55], [3.41, 7.65, 9.73], [1.37, 9.54, 9.73], [2.38, 6.14, 10.2], [4.72, 8.59, 10.99], [3.56, 5.38, 11.3], [1.18, 6.89, 11.3], [1.2, 9.33, 12.66], [3.59, 7.84, 12.66], [0.05, 6.13, 12.94], [2.39, 8.59, 13.77], [1.37, 7.04, 14.19], [3.38, 5.23, 14.19], [3.4, 7.68, 15.41], [1.39, 9.5, 15.41], [2.38, 6.13, 15.83], [4.72, 8.59, 16.66], [3.57, 5.39, 16.94], [1.18, 6.88, 16.94], [1.2, 9.33, 18.31], [3.59, 7.84, 18.31], [0.05, 6.13, 18.59], [2.39, 8.59, 19.42], [1.37, 7.04, 19.85], [3.38, 5.23, 19.85], [3.4, 7.68, 21.06], [1.39, 9.5, 21.06], [2.38, 6.13, 21.48], [4.72, 8.59, 22.32], [3.57, 5.39, 22.59], [1.18, 6.88, 22.59], [1.21, 9.34, 23.97], [3.59, 7.84, 23.97], [0.05, 6.13, 24.22], [2.4, 8.59, 25.06], [1.37, 7.08, 25.55], [3.42, 5.18, 25.54], [3.43, 7.62, 26.72], [1.38, 9.55, 26.72], [2.4, 6.13, 27.23], [0.08, 8.57, 27.71], [3.5, 5.2, 28.31], [1.28, 7.02, 28.3], [1.31, 14.39, 6.96], [3.54, 12.61, 6.97], [4.74, 11.05, 7.51], [2.42, 13.5, 8.03], [1.39, 12.01, 8.55], [3.43, 10.09, 8.55], [3.45, 12.55, 9.73], [1.41, 14.44, 9.73], [2.41, 11.04, 10.2], [4.76, 13.5, 10.99], [3.6, 10.29, 11.3], [1.22, 11.79, 11.3], [1.24, 14.24, 12.66], [3.63, 12.75, 12.66], [0.08, 11.04, 12.94], [2.43, 13.5, 13.77], [1.41, 11.95, 14.19], [3.42, 10.13, 14.19], [3.44, 12.59, 15.41], [1.43, 14.4, 15.41], [2.41, 11.04, 15.83], [4.76, 13.5, 16.66], [3.61, 10.3, 16.94], [1.22, 11.79, 16.94], [1.24, 14.24, 18.31], [3.63, 12.75, 18.31], [0.08, 11.04, 18.59], [2.43, 13.5, 19.42], [1.41, 11.95, 19.85], [3.42, 10.13, 19.85], [3.44, 12.59, 21.06], [1.43, 14.4, 21.06], [2.41, 11.04, 21.48], [4.76, 13.5, 22.32], [3.61, 10.3, 22.59], [1.22, 11.79, 22.59], [1.24, 14.25, 23.97], [3.62, 12.74, 23.97], [0.09, 11.04, 24.22], [2.43, 13.5, 25.05], [1.39, 11.98, 25.55], [3.43, 10.1, 25.55], [3.45, 12.54, 26.72], [1.4, 14.47, 26.72], [2.42, 11.04, 27.21], [4.75, 13.51, 27.71], [3.53, 10.16, 28.31], [1.31, 11.93, 28.31], [0.19, 9.45, 49.04], [0.13, 0.13, 47.12], [2.51, 10.63, 47.72], [0.22, 12.17, 45.83], [2.52, 8.45, 45.38], [0.2, 9.69, 43.68], [2.55, 13.16, 43.85], [0.24, 14.39, 41.94], [2.54, 10.71, 41.94], [0.22, 11.93, 40.1], [2.52, 8.25, 40.1], [0.2, 9.48, 38.27], [2.56, 13.16, 38.27], [0.23, 14.37, 36.54], [2.53, 10.46, 36.7], [0.21, 11.72, 34.9], [2.51, 8.13, 34.21], [0.14, 9.68, 32.61], [2.55, 12.76, 33.46], [2.41, 11.03, 31.22], [0.13, 2.09, 49.04], [0.19, 7.5, 47.12], [2.45, 3.27, 47.72], [0.17, 4.81, 45.83], [2.47, 1.09, 45.38], [0.14, 2.33, 43.68], [2.49, 5.79, 43.85], [0.18, 7.03, 41.94], [2.48, 3.35, 41.94], [0.16, 4.57, 40.1], [2.46, 0.89, 40.1], [0.14, 2.12, 38.27], [2.5, 5.8, 38.27], [0.17, 7.03, 36.5], [2.47, 3.12, 36.71], [0.16, 4.37, 34.84], [2.51, 0.81, 34.27], [0.19, 2.29, 32.65], [2.49, 5.33, 33.34], [2.55, 3.49, 31.13]], "relaxed_positions_A": [[1.24, 4.58, 6.96], [3.47, 2.8, 6.97], [4.66, 1.23, 7.51], [2.35, 3.69, 8.03], [1.31, 2.19, 8.55], [3.35, 0.27, 8.55], [3.37, 2.74, 9.73], [1.34, 4.63, 9.73], [2.34, 1.23, 10.2], [4.69, 3.68, 10.99], [3.53, 0.48, 11.3], [1.15, 1.98, 11.3], [1.16, 4.43, 12.66], [3.55, 2.94, 12.66], [0.01, 1.23, 12.94], [2.36, 3.68, 13.77], [1.33, 2.14, 14.19], [3.35, 0.32, 14.19], [3.36, 2.77, 15.41], [1.35, 4.59, 15.41], [2.34, 1.23, 15.83], [4.69, 3.68, 16.66], [3.53, 0.48, 16.94], [1.14, 1.97, 16.94], [1.16, 4.43, 18.31], [3.55, 2.94, 18.31], [0.01, 1.23, 18.59], [2.36, 3.68, 19.42], [1.33, 2.14, 19.85], [3.35, 0.32, 19.85], [3.36, 2.77, 21.06], [1.35, 4.59, 21.06], [2.34, 1.23, 21.48], [4.69, 3.68, 22.32], [3.53, 0.48, 22.59], [1.14, 1.97, 22.59], [1.17, 4.43, 23.96], [3.55, 2.93, 23.96], [4.67, 1.23, 24.25], [2.36, 3.68, 25.06], [1.32, 2.17, 25.54], [3.35, 0.29, 25.54], [3.38, 2.71, 26.71], [1.35, 4.64, 26.7], [2.33, 1.23, 27.23], [0.03, 3.68, 27.7], [3.45, 0.36, 28.3], [1.23, 2.13, 28.31], [1.27, 9.49, 6.96], [3.5, 7.7, 6.97], [4.7, 6.14, 7.51], [2.39, 8.59, 8.03], [1.35, 7.1, 8.55], [3.39, 5.18, 8.55], [3.41, 7.65, 9.73], [1.37, 9.54, 9.73], [2.38, 6.14, 10.2], [4.72, 8.59, 10.99], [3.56, 5.38, 11.3], [1.18, 6.89, 11.3], [1.2, 9.33, 12.66], [3.59, 7.84, 12.66], [0.05, 6.13, 12.94], [2.39, 8.59, 13.77], [1.37, 7.04, 14.19], [3.38, 5.23, 14.19], [3.4, 7.68, 15.41], [1.39, 9.5, 15.41], [2.38, 6.13, 15.83], [4.72, 8.59, 16.66], [3.57, 5.39, 16.94], [1.18, 6.88, 16.94], [1.2, 9.33, 18.31], [3.59, 7.84, 18.31], [0.05, 6.13, 18.59], [2.39, 8.59, 19.42], [1.37, 7.04, 19.85], [3.38, 5.23, 19.85], [3.4, 7.68, 21.06], [1.39, 9.5, 21.06], [2.38, 6.13, 21.48], [4.72, 8.59, 22.32], [3.57, 5.39, 22.59], [1.18, 6.88, 22.59], [1.21, 9.34, 23.98], [3.59, 7.84, 23.98], [0.05, 6.14, 24.26], [2.4, 8.59, 25.08], [1.37, 7.07, 25.54], [3.41, 5.19, 25.54], [3.43, 7.63, 26.73], [1.37, 9.54, 26.74], [2.39, 6.13, 27.23], [0.07, 8.58, 27.8], [3.49, 5.22, 28.31], [1.27, 7.0, 28.3], [1.31, 14.39, 6.96], [3.54, 12.61, 6.97], [4.74, 11.05, 7.51], [2.42, 13.5, 8.03], [1.39, 12.01, 8.55], [3.43, 10.09, 8.55], [3.45, 12.55, 9.73], [1.41, 14.44, 9.73], [2.41, 11.04, 10.2], [4.76, 13.5, 10.99], [3.6, 10.29, 11.3], [1.22, 11.79, 11.3], [1.24, 14.24, 12.66], [3.63, 12.75, 12.66], [0.08, 11.04, 12.94], [2.43, 13.5, 13.77], [1.41, 11.95, 14.19], [3.42, 10.13, 14.19], [3.44, 12.59, 15.41], [1.43, 14.4, 15.41], [2.41, 11.04, 15.83], [4.76, 13.5, 16.66], [3.61, 10.3, 16.94], [1.22, 11.79, 16.94], [1.24, 14.24, 18.31], [3.63, 12.75, 18.31], [0.08, 11.04, 18.59], [2.43, 13.5, 19.42], [1.41, 11.95, 19.85], [3.42, 10.13, 19.85], [3.44, 12.59, 21.06], [1.43, 14.4, 21.06], [2.41, 11.04, 21.48], [4.76, 13.5, 22.32], [3.61, 10.3, 22.59], [1.22, 11.79, 22.59], [1.24, 14.24, 23.97], [3.62, 12.75, 23.97], [0.08, 11.04, 24.26], [2.43, 13.5, 25.07], [1.4, 11.98, 25.55], [3.42, 10.11, 25.55], [3.45, 12.54, 26.73], [1.4, 14.46, 26.73], [2.41, 11.04, 27.22], [4.76, 13.5, 27.77], [3.53, 10.17, 28.31], [1.3, 11.92, 28.32], [0.19, 9.45, 49.03], [0.13, 0.14, 47.12], [2.51, 10.64, 47.71], [0.22, 12.17, 45.83], [2.52, 8.46, 45.38], [0.2, 9.69, 43.68], [2.55, 13.16, 43.85], [0.24, 14.39, 41.94], [2.54, 10.71, 41.94], [0.22, 11.94, 40.1], [2.52, 8.26, 40.1], [0.2, 9.49, 38.26], [2.56, 13.17, 38.26], [0.24, 14.38, 36.44], [2.53, 10.53, 36.54], [0.2, 11.77, 34.83], [2.49, 8.1, 34.34], [0.12, 9.59, 32.49], [2.55, 12.86, 33.28], [2.42, 10.95, 31.25], [0.13, 2.09, 49.03], [0.19, 7.5, 47.12], [2.45, 3.28, 47.71], [0.17, 4.81, 45.83], [2.47, 1.09, 45.38], [0.14, 2.33, 43.68], [2.49, 5.8, 43.85], [0.18, 7.03, 41.94], [2.48, 3.35, 41.94], [0.16, 4.58, 40.1], [2.46, 0.9, 40.1], [0.14, 2.12, 38.26], [2.5, 5.8, 38.26], [0.17, 7.03, 36.4], [2.47, 3.19, 36.57], [0.15, 4.41, 34.82], [2.48, 0.82, 34.42], [0.19, 2.24, 32.56], [2.48, 5.36, 33.2], [2.53, 3.41, 31.16]], "largest_force_eV_per_A": 0.048}, "notes_on_the_results": {"warnings": ["The slab of CsH carries a field, by which its levels are put 0.15 eV higher at the interface than in its middle. The values are less sure for that.", "CsH's bare levels, and so the dipole, are those of its partly filled plane, and may be far from a real surface's. So may the line-up, where the crystals hardly bond.", "In r²SCAN's narrower gaps the two crystals' bands overlap, so charge that passes between them may make the offsets too small."]}, "run_times": ["structure search with the learned potential PET-MAD and D3 (184 atoms): 329 s on 16 vCPUs (Intel Xeon).", "r²SCAN+rVV10 potentials and edges of a bulk crystal in our DFT code, 2 runs (2 to 12 atoms): 3 to 5 s each on 16 vCPUs (AMD EPYC).", "HSE06 band edges of a bulk crystal in our DFT code, 2 runs (2 to 12 atoms): 4 to 13 s each on 16 vCPUs (AMD EPYC).", "r²SCAN+rVV10 relaxation of a slab in our DFT code, 3 runs (40 to 184 atoms): 36 to 800 s each on 16 vCPUs (AMD EPYC, Intel Xeon).", "r²SCAN+rVV10 single point of a slab in our DFT code, 3 runs (40 to 184 atoms): 21 to 307 s each on 16 vCPUs (AMD EPYC)."]}